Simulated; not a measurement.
{"series": "Ni clusters on bare WC(0001), ending in W", "what_changes": "the number of atoms", "about": "These values are gathered from the members' own records, and the series may have further members that aren't given here. A pair of members is compared in the methods that have both. The methods disagree on it if two put it in opposite orders, each by more than any stated margin, and it's otherwise too close to tell if one is within that margin. Signs are counted likewise. A percentage is null where the mean size is within the margin. Agreement between methods doesn't show that they're right.", "quantities": [{"quantity": "binding of the last atom, against a lone adatom, in eV", "methods_and_checks": ["Slab DFT in our DFT code, on the lowest flat and heaped clusters that a search with learned potentials and DFT found. Each semilocal method relaxed those, and any hybrid's or VASP's values are single points. A positive binding is a gain. One that breaks or much stretches a bond of the slab counts as reacted, and is used only where no other was found, or where most clusters react. A cluster is heaped if an atom sits on top of others, or stands over 1.2 Å above one and clearly further from the slab, so an upright one counts. Any other is called flat, and can be tilted, puckered or even three-dimensional. Either may be a saddle. This method missed our own marks against measurements. In r²SCAN+rVV10, dimers' binding on metals had a median error of 47% (0.09 eV; always guessing the measured median gives 34%), too strong in 6 of 14, with the right sign in 10 of 11 changes over 0.1 eV. Lone atoms' binding, nearly all on metals, had a median error of 26% (0.53 eV; always guessing the measured median gives 15%), too strong in 21 of 26, with the right sign in 48 of 62 changes over 0.1 eV. Whether the flat cluster of six is the lower gave the observed wetting in 50 of 59 pairs, and wrongly said 'wets' in 9 and 'does not wet' in 0, while guessing that metals alone are wetted gets 50. No nitride, silica or passivated face was among these. The search can miss a form's lowest cluster, and the slab, its mesh or a sheet's cell can be too small. A search of twice the effort from another seed, on 25 random pairs whose surface mostly stays intact, ended over 0.1 eV lower for 8 of 129 structures and as much higher for 1 (by at most 1.2 eV, or 11% of that one's binding against free atoms). It found 6 forms that the first hadn't, and missed 3. With a denser mesh (and a metal one layer thicker) or a wider sheet, the binding per atom of 12 clusters of four against free atoms moved by at most 0.09 eV (2%). Heaped less flat moved by at most 0.11 eV (10% of its mean size), but for one case whose new search missed the lowest heap, by 2.0 eV."], "members": [{"member": "2 atoms", "r²SCAN+rVV10": 0.11, "RPBE": 0.07}, {"member": "3 atoms", "r²SCAN+rVV10": 0.41, "RPBE": 0.28}, {"member": "4 atoms", "r²SCAN+rVV10": 0.22, "RPBE": 0.15}, {"member": "5 atoms", "r²SCAN+rVV10": 0.41, "RPBE": 0.31}, {"member": "6 atoms", "note": "Its own record lists doubts.", "r²SCAN+rVV10": 0.49, "RPBE": 0.34}], "agreement": {"margin": 0.05, "RPBE against r²SCAN+rVV10": {"on_each_member's_sign": {"agree": 5, "disagree": 0}, "on_each_pair's_order": {"agree": 8, "disagree": 0, "too_close_to_tell": 2}, "mean_difference": -0.098, "mean_absolute_difference_as_percent_of_the_mean_size": 29.9, "mean_absolute_difference_in_changes_between_members_as_percent_of_their_mean_size": 29.5}}}, {"quantity": "energy per atom over the bulk metal, in eV", "methods_and_checks": ["Slab DFT in our DFT code, on the lowest flat and heaped clusters that a search with learned potentials and DFT found. Each semilocal method relaxed those, and any hybrid's or VASP's values are single points. A positive binding is a gain. One that breaks or much stretches a bond of the slab counts as reacted, and is used only where no other was found, or where most clusters react. A cluster is heaped if an atom sits on top of others, or stands over 1.2 Å above one and clearly further from the slab, so an upright one counts. Any other is called flat, and can be tilted, puckered or even three-dimensional. Either may be a saddle. This method missed our own marks against measurements. In r²SCAN+rVV10, dimers' binding on metals had a median error of 47% (0.09 eV; always guessing the measured median gives 34%), too strong in 6 of 14, with the right sign in 10 of 11 changes over 0.1 eV. Lone atoms' binding, nearly all on metals, had a median error of 26% (0.53 eV; always guessing the measured median gives 15%), too strong in 21 of 26, with the right sign in 48 of 62 changes over 0.1 eV. Whether the flat cluster of six is the lower gave the observed wetting in 50 of 59 pairs, and wrongly said 'wets' in 9 and 'does not wet' in 0, while guessing that metals alone are wetted gets 50. No nitride, silica or passivated face was among these. The search can miss a form's lowest cluster, and the slab, its mesh or a sheet's cell can be too small. A search of twice the effort from another seed, on 25 random pairs whose surface mostly stays intact, ended over 0.1 eV lower for 8 of 129 structures and as much higher for 1 (by at most 1.2 eV, or 11% of that one's binding against free atoms). It found 6 forms that the first hadn't, and missed 3. With a denser mesh (and a metal one layer thicker) or a wider sheet, the binding per atom of 12 clusters of four against free atoms moved by at most 0.09 eV (2%). Heaped less flat moved by at most 0.11 eV (10% of its mean size), but for one case whose new search missed the lowest heap, by 2.0 eV."], "members": [{"member": "2 atoms", "r²SCAN+rVV10": 0.24, "RPBE": -0.01}, {"member": "3 atoms", "r²SCAN+rVV10": 0.12, "RPBE": -0.09}, {"member": "4 atoms", "r²SCAN+rVV10": 0.11, "RPBE": -0.1}, {"member": "5 atoms", "r²SCAN+rVV10": 0.07, "RPBE": -0.14}, {"member": "6 atoms", "note": "Its own record lists doubts.", "r²SCAN+rVV10": 0.02, "RPBE": -0.17}], "agreement": {"margin": 0.04, "RPBE against r²SCAN+rVV10": {"on_each_member's_sign": {"agree": 0, "disagree": 3, "too_close_to_tell": 2}, "on_each_pair's_order": {"agree": 7, "disagree": 0, "too_close_to_tell": 3}, "mean_difference": -0.214, "mean_absolute_difference_as_percent_of_the_mean_size": 191.1, "mean_absolute_difference_in_changes_between_members_as_percent_of_their_mean_size": 24.5}}}, {"quantity": "heaped less flat, for the whole cluster (positive if flat is lower), in eV", "methods_and_checks": ["Slab DFT in our DFT code, on the lowest flat and heaped clusters that a search with learned potentials and DFT found. Each semilocal method relaxed those, and any hybrid's or VASP's values are single points. A positive binding is a gain. One that breaks or much stretches a bond of the slab counts as reacted, and is used only where no other was found, or where most clusters react. A cluster is heaped if an atom sits on top of others, or stands over 1.2 Å above one and clearly further from the slab, so an upright one counts. Any other is called flat, and can be tilted, puckered or even three-dimensional. Either may be a saddle. This method missed our own marks against measurements. In r²SCAN+rVV10, dimers' binding on metals had a median error of 47% (0.09 eV; always guessing the measured median gives 34%), too strong in 6 of 14, with the right sign in 10 of 11 changes over 0.1 eV. Lone atoms' binding, nearly all on metals, had a median error of 26% (0.53 eV; always guessing the measured median gives 15%), too strong in 21 of 26, with the right sign in 48 of 62 changes over 0.1 eV. Whether the flat cluster of six is the lower gave the observed wetting in 50 of 59 pairs, and wrongly said 'wets' in 9 and 'does not wet' in 0, while guessing that metals alone are wetted gets 50. No nitride, silica or passivated face was among these. The search can miss a form's lowest cluster, and the slab, its mesh or a sheet's cell can be too small. A search of twice the effort from another seed, on 25 random pairs whose surface mostly stays intact, ended over 0.1 eV lower for 8 of 129 structures and as much higher for 1 (by at most 1.2 eV, or 11% of that one's binding against free atoms). It found 6 forms that the first hadn't, and missed 3. With a denser mesh (and a metal one layer thicker) or a wider sheet, the binding per atom of 12 clusters of four against free atoms moved by at most 0.09 eV (2%). Heaped less flat moved by at most 0.11 eV (10% of its mean size), but for one case whose new search missed the lowest heap, by 2.0 eV."], "members": [{"member": "3 atoms", "r²SCAN+rVV10": 2.39, "RPBE": 2.19}, {"member": "4 atoms", "r²SCAN+rVV10": 1.59, "RPBE": 1.45}, {"member": "5 atoms", "r²SCAN+rVV10": 1.57, "RPBE": 1.43}, {"member": "6 atoms", "note": "Its own record lists doubts.", "r²SCAN+rVV10": 1.5, "RPBE": 1.34}], "agreement": {"margin": 0.05, "RPBE against r²SCAN+rVV10": {"on_each_member's_sign": {"agree": 4, "disagree": 0}, "on_each_pair's_order": {"agree": 5, "disagree": 0, "too_close_to_tell": 1}, "mean_difference": -0.16, "mean_absolute_difference_as_percent_of_the_mean_size": 9.1, "mean_absolute_difference_in_changes_between_members_as_percent_of_their_mean_size": 7.4}}}]}